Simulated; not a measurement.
{"material": "Pnma YFeO₃(110) on R-3 NiTiO₃(10-11)", "family": "junctions of semiconductors and insulators", "design": {"substrate": "NiTiO3", "film": "YFeO3", "fit": 1}, "method": "One abrupt interface between two stoichiometric slabs in vacuum, at 0 K, with the film strained to the substrate. Indices are on the axes of each space group's standard setting. Each crystal was relaxed beforehand in r²SCAN+rVV10 in VASP. The learned potential PET-MAD ranked its faces and endings, and with D3 chose the arrangement, and but for magnetic metals and some other magnets set the film's thinning and inner displacements and each slab's far face, which DFT holds as they are. r²SCAN+rVV10 in our DFT code (PAW, 480 eV, dipole correction) relaxed up to 6 Å on each side of the interface, and the same atoms of each slab alone, for up to three pairs of endings. The values are those of the pair with the highest work of separation less the cost of its two cuts, which is the potential's less what the bare slabs gain in DFT. Band edges are those of the unstrained bulk crystals in HSE06, plus any spin–orbit shift from r²SCAN in VASP, lined up by the atoms' potentials in each slab's middle, and followed to the interface along any field there.", "check_against_measurements": {"summary": "The valence offsets were compared with published measurements on 103 pairs, whatever face was measured, and the conduction offsets on 40, many of them derived from measured gaps. They were 0.91 and 0.93 eV off (root mean square). Half of the valence offsets were within 0.38 eV, but 19 missed by over 1 eV, and the worst by 3.9 eV. Sorted afterwards, those with a face that is said to be made neutral by a partly filled plane, or with a warning of a field, did no better than predicting no change, and those with a gap of over 6 eV were about 1.2 eV off. The work and the dipole are unchecked. About a fifth of the library was added after this comparison: most of its magnets, ordered alloys and semimetals, every crystal of over 24 atoms, and those with Pr, Nd or a noble gas.", "properties": {"valence offset": {"bar": "missed, with a mean error in a change of 0.92 eV, against a bar of 0.35 and 1.76 for predicting no change", "least_change_taken_as_resolved": "0.95 eV"}, "conduction offset": {"bar": "missed, with a mean error in a change of 0.70 eV, against a bar of 0.35 and 1.42 for predicting no change", "least_change_taken_as_resolved": "0.95 eV"}}}, "known_limit": "Our DFT code often warns that a k-mesh, which is shifted off Γ, lacks the crystal's symmetry. For 107 bulk crystals with that warning, the HSE06 gaps were within 0.1 eV of VASP's. Its effect on the slabs is untested.", "warnings": ["HSE06 can miss a magnet's gap by over 1 eV. It makes those of iron(III)'s and chromium(III)'s oxides too wide, and those of manganese(II)'s compounds too narrow.", "Only one relative direction of the two magnets' spins was tried.", "Nothing tests how far the two crystals would react in time, or whether this interface could be grown. Other faces, endings or oxygen contents can give very different values."], "caution": "Some of these results are doubtful; see the notes after them.", "substrate": {"formula": "NiTiO3", "space_group": "R-3", "lattice_lengths_A": [5.018, 5.018, 13.658], "face": "(10-11)", "cells_in_the_ending": 1, "outer_planes_before_relaxing": "O₂, Ni₂ at 0.4 Å, O₂ at 0.8 Å, Ti₂ at 1.2 Å", "on_the_relaxed_bare_face": "each element's outermost atom lies at a depth of 0.0 Å for O, 0.5 Å for Ni and 1.2 Å for Ti", "hse06_gap_eV": 4.17, "r2scan_rvv10_gap_without_spin_orbit_coupling_eV": 2.34, "spin_orbit_coupling_included": false, "bare_ionisation_energy_eV": 7.37, "bare_electron_affinity_eV": 3.2}, "film": {"formula": "YFeO3", "space_group": "Pnma", "lattice_lengths_A": [5.588, 7.568, 5.253], "face": "(110)", "cells_in_the_ending": 1, "outer_planes_before_relaxing": "Y, O₂ at 0.4 Å, O at 0.8 Å, Fe₂ at 1.4 Å (the cut goes through a plane of O₄, and leaves it partly filled, with O₂)", "on_the_relaxed_bare_face": "each element's outermost atom lies at a depth of 0.0 Å for Y, 0.1 Å for O and 1.3 Å for Fe", "space_group_note": "The group is that without the spins. The cell was relaxed in a magnetic order of lower symmetry.", "note": "The lattice lengths are the unstrained crystal's, and the bare levels the strained film's.", "hse06_gap_eV": 3.63, "r2scan_rvv10_gap_without_spin_orbit_coupling_eV": 1.64, "spin_orbit_coupling_included": false, "bare_ionisation_energy_eV": 5.52, "bare_electron_affinity_eV": 1.89}, "fit": "1 cell of YFeO₃(110) on 1 of NiTiO₃(10-11), with [001] along [1-210], in 48.0 Å² and 200 atoms; the film is strained by +1.6% and −4.5% in the plane and +1.4% along its normal", "values": {"valence_offset_eV": 0.73, "conduction_offset_eV": 0.2, "work_of_separation_J_per_m2": 2.27, "shortest_distance_across_A": 1.91, "interface_dipole_eV": -1.12, "alignment": "staggered (type II), with the lower conduction edge in NiTiO₃ and the higher valence edge in YFeO₃"}, "standard_errors": {"work_of_separation_J_per_m2": 0.03, "valence_offset_eV": 0.22, "conduction_offset_eV": 0.22, "interface_dipole_eV": 0.49, "shortest_distance_across_A": 0.02}, "definitions": {"valence_offset_eV": "The film's valence edge less the substrate's.", "conduction_offset_eV": "The film's conduction edge less the substrate's.", "work_of_separation_J_per_m2": "The energy to part the interface into two relaxed slabs, with the film still strained.", "shortest_distance_across_A": "The shortest distance between an atom of the substrate and one of the film.", "interface_dipole_eV": "How far joining raises the film's levels against the substrate's, from where a common vacuum level puts them.", "standard_errors": "Rough allowances for tied endings, a field in a slab, charge in r²SCAN's bands or a semimetal's gap on the k-mesh. They aren't statistical, and leave out the method's own error."}, "search": ["the learned potential PET-MAD, with D3's dispersion, relaxed 64 placings of 2 pairs of endings, and has a work of separation of 2.47 J/m² for this one", "NiTiO₃ ends, before relaxing and in one cell of its face, in O₂, Ni₂ at 0.4 Å, O₂ at 0.8 Å, Ti₂ at 1.2 Å", "YFeO₃ ends, before relaxing and in one cell of its face, in Y, O₂ at 0.4 Å, O at 0.8 Å, Fe₂ at 1.4 Å (the cut goes through a plane of O₄, and leaves it partly filled, with O₂)", "the potential has no spin, and was given Mg in place of Ni and Ga in place of Fe"], "other_endings": ["in the same DFT with YFeO₃ ending in O₂, YO at 0.6 Å, Fe₂ at 1.3 Å, YO at 2.0 Å (the cut goes through a plane of YO₃, and leaves it partly filled, with O₂), which ranks 0.02 J/m² behind: valence offset +0.29 eV, conduction offset −0.24 eV, dipole −0.13 eV and work of separation 2.21 J/m², with a bare ionisation energy of 6.94 eV for YFeO₃ and O–Ni nearest across (its joined cell's furthest atom, of O, moved 1.62 Å; less sure, for a rearranged joined cell)", "another pair of endings ties with the first, in this ranking or in the potential's alone, so its values could have come first"], "bonding": "shortest distance across 1.91 Å (O–Ni, the film's atom first); contacts within 1.17 times their covalent radii and 0.7 Å of both atoms' shortest: O–Ni 6.3 per nm² at 1.91–2.07 Å, Fe–O 4.2 per nm² at 2.06 Å, O–Ti 2.1 per nm² at 2.12 Å, Y–O 4.2 per nm² at 2.21–2.44 Å", "magnetism": ["bulk NiTiO₃ is antiferromagnetic, with 1.6 µB on Ni, which came lowest from 8 collinear starts in VASP's r²SCAN before it was relaxed, by 3 meV for each magnetic atom; longer and non-collinear orders weren't tried, and the real crystal's may differ", "in our DFT code's spheres, which differ from VASP's, its magnetic atoms nearest the interface have 1.5 to 1.6 µB on Ni, against 1.5 µB on Ni at the bare face; inside the slab they have 1.6 µB on Ni", "NiTiO₃'s cells are counted as magnetic ones, and its slab's moments needn't cancel", "bulk YFeO₃ is antiferromagnetic, with 4.0 µB on Fe, which came lowest from 4 collinear starts in VASP's r²SCAN before it was relaxed, by 82 meV for each magnetic atom; longer and non-collinear orders weren't tried, and the real crystal's may differ", "in our DFT code's spheres, which differ from VASP's, its magnetic atoms nearest the interface have 3.6 µB on Fe, against 3.4 to 3.6 µB on Fe at the bare face; inside the slab they have 3.7 to 3.8 µB on Fe", "YFeO₃'s cells are counted as magnetic ones, and its slab's moments needn't cancel", "YFeO₃'s edges leave out spin–orbit coupling", "with spins started as in the bulk, the joined cell has 0.0 µB, and its parts 0.0"], "moments_of_the_structures_atoms_bohr_magnetons": [-0.05, 0.05, 1.55, -1.55, -0.03, 0.03, -0.02, 0.02, -0.1, 0.1, -0.1, 0.1, -0.03, 0.03, -0.07, 0.07, 1.63, -1.63, -0.07, 0.07, -0.08, 0.08, 1.62, -1.62, -0.07, 0.07, -0.04, 0.04, -0.07, 0.07, -0.07, 0.07, -0.04, 0.04, -0.07, 0.07, 1.62, -1.62, -0.07, 0.07, -0.07, 0.07, 1.62, -1.62, -0.07, 0.07, -0.04, 0.04, -0.07, 0.07, -0.07, 0.07, -0.04, 0.04, -0.07, 0.07, 1.62, -1.62, -0.07, 0.07, -0.07, 0.07, 1.61, -1.62, -0.07, 0.07, -0.04, 0.05, -0.07, 0.07, -0.07, 0.07, -0.04, 0.04, -0.07, 0.07, 1.61, -1.62, -0.07, 0.07, -0.08, 0.07, 1.62, -1.63, -0.07, 0.07, -0.03, 0.04, -0.06, 0.06, -0.09, 0.07, -0.03, 0.04, -0.03, 0.04, 1.62, -1.52, 0.03, 0.1, -0.0, -0.2, -0.14, -0.2, -3.59, -3.43, 0.02, 0.0, -0.04, -0.04, -0.09, -0.08, -0.0, -0.05, 3.69, 3.73, 0.02, 0.0, 0.01, -0.04, -0.0, -0.04, -0.0, -0.01, -3.72, -3.75, -0.01, 0.0, 0.0, 0.02, -0.01, 0.0, -0.0, 0.02, 3.75, 3.75, 0.02, -0.0, 0.0, -0.01, 0.02, -0.0, 0.0, -0.02, -3.75, -3.75, -0.02, 0.0, -0.0, 0.01, -0.02, 0.0, -0.0, 0.02, 3.75, 3.76, 0.02, -0.0, 0.0, -0.01, 0.02, -0.0, 0.0, -0.02, -3.75, -3.76, -0.01, -0.0, 0.0, 0.01, -0.03, -0.0, -0.0, 0.02, 3.74, 3.76, -0.02, -0.0, 0.05, 0.03, 0.05, -0.04, 0.0, -0.03, -3.7, -3.67, -0.03, 0.0, 0.09, -0.0, 0.03, 0.09, 0.0, 0.02, 3.64, 3.65, 0.09, 0.08, 0.18, 0.0], "structure": {"cell_A": [[5.018, 0.0, 0.0], [0.0, 9.555, 0.0], [0.0, 0.0, 57.6]], "symbols": "O O Ni Ni O O Ti Ti O O O O Ti Ti O O Ni Ni O O O O Ni Ni O O Ti Ti O O O O Ti Ti O O Ni Ni O O O O Ni Ni O O Ti Ti O O O O Ti Ti O O Ni Ni O O O O Ni Ni O O Ti Ti O O O O Ti Ti O O Ni Ni O O O O Ni Ni O O Ti Ti O O O O Ti Ti O O Ni Ni O O Y O O O Fe Fe O Y O O O O Y O Fe Fe O Y O O O O Y O Fe Fe O Y O O O O Y O Fe Fe O Y O O O O Y O Fe Fe O Y O O O O Y O Fe Fe O Y O O O O Y O Fe Fe O Y O O O O Y O Fe Fe O Y O O O O Y O Fe Fe O Y O O O O Y O Fe Fe O O O Y", "substrate_atoms": 100, "positions_from_the_learned_potential_A": [[4.3, 8.55, 6.91], [1.79, 3.77, 6.91], [0.1, 2.92, 7.4], [2.6, 7.7, 7.4], [1.17, 6.28, 7.82], [3.68, 1.5, 7.83], [4.94, 0.02, 8.17], [2.43, 4.79, 8.17], [1.71, 9.02, 8.48], [4.22, 4.24, 8.48], [3.42, 6.62, 8.85], [0.91, 1.85, 8.85], [0.05, 5.93, 9.27], [2.56, 1.15, 9.27], [4.03, 9.26, 9.71], [1.52, 4.48, 9.71], [0.01, 3.15, 10.23], [2.52, 7.93, 10.23], [0.72, 7.11, 10.56], [3.23, 2.33, 10.56], [1.82, 0.2, 11.05], [4.33, 4.98, 11.05], [2.53, 4.12, 11.43], [0.02, 8.9, 11.43], [3.49, 7.52, 11.95], [0.98, 2.74, 11.95], [2.51, 1.38, 12.3], [5.02, 6.16, 12.3], [4.2, 0.67, 12.68], [1.69, 5.44, 12.68], [0.82, 7.9, 13.12], [3.33, 3.12, 13.12], [2.51, 7.19, 13.49], [0.0, 2.41, 13.49], [1.54, 1.05, 13.87], [4.05, 5.82, 13.87], [2.51, 4.51, 14.35], [5.02, 9.28, 14.35], [3.23, 8.41, 14.72], [0.72, 3.63, 14.72], [4.3, 1.48, 15.22], [1.79, 6.25, 15.22], [0.0, 5.38, 15.59], [2.51, 0.6, 15.59], [0.97, 8.84, 16.07], [3.48, 4.06, 16.07], [5.02, 2.7, 16.44], [2.51, 7.48, 16.44], [1.69, 1.98, 16.82], [4.2, 6.76, 16.82], [3.33, 9.22, 17.26], [0.82, 4.44, 17.26], [0.0, 8.5, 17.64], [2.51, 3.73, 17.64], [4.05, 2.36, 18.01], [1.54, 7.14, 18.01], [5.02, 5.82, 18.49], [2.51, 1.05, 18.49], [0.72, 0.17, 18.86], [3.23, 4.95, 18.86], [1.79, 2.79, 19.36], [4.3, 7.57, 19.36], [2.51, 6.7, 19.73], [0.0, 1.92, 19.73], [3.48, 0.6, 20.21], [0.97, 5.38, 20.21], [2.51, 4.02, 20.58], [5.02, 8.79, 20.58], [4.2, 3.3, 20.96], [1.69, 8.08, 20.96], [0.82, 0.98, 21.4], [3.33, 5.76, 21.4], [2.5, 0.26, 21.74], [0.0, 5.04, 21.77], [1.53, 3.69, 22.15], [4.05, 8.47, 22.14], [2.49, 7.09, 22.64], [5.0, 2.31, 22.68], [3.18, 1.48, 23.01], [0.7, 6.23, 23.03], [4.3, 4.11, 23.52], [1.79, 8.87, 23.46], [0.01, 8.05, 23.88], [2.48, 3.3, 23.91], [0.93, 1.94, 24.44], [3.48, 6.73, 24.39], [5.0, 5.28, 24.8], [2.5, 0.53, 24.67], [1.64, 4.6, 25.33], [4.11, 9.32, 25.18], [3.32, 2.17, 25.63], [0.82, 6.98, 25.6], [5.01, 1.48, 26.02], [2.56, 6.35, 25.89], [3.92, 4.92, 26.2], [1.46, 0.11, 26.12], [4.91, 8.26, 26.87], [2.55, 3.55, 26.83], [0.84, 2.55, 27.31], [3.23, 7.16, 27.4], [4.89, 7.88, 50.69], [4.34, 0.47, 50.57], [2.12, 7.97, 50.56], [0.55, 5.83, 50.16], [2.2, 6.42, 49.41], [4.83, 1.67, 49.33], [3.93, 7.48, 48.79], [2.56, 9.34, 48.72], [2.82, 4.84, 48.6], [0.66, 3.02, 48.41], [3.25, 1.89, 48.34], [0.48, 0.22, 48.18], [4.93, 5.16, 48.13], [1.43, 7.19, 47.82], [4.88, 8.11, 47.16], [2.32, 3.34, 47.43], [3.32, 9.11, 46.62], [4.71, 1.56, 46.43], [4.34, 6.43, 46.28], [1.36, 4.65, 46.18], [3.85, 3.65, 46.16], [1.82, 1.87, 45.99], [2.22, 6.73, 45.77], [0.79, 8.75, 45.58], [2.33, 0.2, 45.02], [4.84, 4.97, 45.02], [3.91, 1.17, 44.41], [2.46, 3.17, 44.24], [2.86, 8.09, 44.05], [0.76, 6.34, 43.88], [3.27, 5.3, 43.89], [0.35, 3.54, 43.72], [4.97, 8.46, 43.53], [1.4, 0.9, 43.36], [4.84, 1.88, 42.75], [2.33, 6.66, 42.74], [3.26, 2.86, 42.13], [4.71, 4.85, 41.96], [4.31, 0.22, 41.77], [1.39, 8.02, 41.6], [3.9, 6.98, 41.61], [1.8, 5.22, 41.44], [2.2, 0.59, 41.25], [0.75, 2.59, 41.08], [2.33, 3.57, 40.47], [4.84, 8.35, 40.46], [3.91, 4.54, 39.85], [2.46, 6.54, 39.68], [2.86, 1.91, 39.49], [0.76, 0.15, 39.32], [3.27, 8.67, 39.33], [0.35, 6.91, 39.16], [4.97, 2.28, 38.97], [1.4, 4.28, 38.8], [4.84, 5.25, 38.19], [2.33, 0.48, 38.19], [3.26, 6.23, 37.57], [4.71, 8.23, 37.4], [4.31, 3.6, 37.21], [1.39, 1.84, 37.04], [3.9, 0.8, 37.05], [1.8, 8.6, 36.88], [2.2, 3.96, 36.69], [0.75, 5.96, 36.52], [2.33, 6.94, 35.91], [4.84, 2.16, 35.91], [3.91, 7.92, 35.29], [2.46, 0.36, 35.12], [2.86, 5.28, 34.93], [0.76, 3.52, 34.76], [3.27, 2.49, 34.77], [0.35, 0.73, 34.6], [4.97, 5.65, 34.41], [1.4, 7.65, 34.24], [4.84, 8.6, 33.66], [2.32, 3.86, 33.62], [3.31, 0.05, 33.03], [4.71, 2.06, 32.85], [4.32, 6.97, 32.66], [1.35, 5.18, 32.54], [3.88, 4.15, 32.46], [1.82, 2.4, 32.38], [2.2, 7.25, 32.18], [0.82, 9.3, 32.08], [2.33, 0.74, 31.48], [4.84, 5.48, 31.23], [3.85, 1.63, 30.77], [2.49, 3.68, 30.56], [2.83, 8.67, 30.27], [0.77, 6.89, 30.42], [3.16, 5.82, 30.26], [0.39, 4.04, 30.06], [4.96, 8.99, 30.08], [1.23, 1.37, 29.86], [4.9, 2.52, 29.09], [2.28, 7.1, 29.19], [3.19, 2.96, 28.53], [4.4, 0.49, 27.81], [1.12, 8.27, 28.35], [2.29, 0.71, 28.09]], "relaxed_positions_A": [[4.3, 8.55, 6.91], [1.79, 3.77, 6.91], [0.1, 2.92, 7.4], [2.6, 7.7, 7.4], [1.17, 6.28, 7.82], [3.68, 1.5, 7.83], [4.94, 0.02, 8.17], [2.43, 4.79, 8.17], [1.71, 9.02, 8.48], [4.22, 4.24, 8.48], [3.42, 6.62, 8.85], [0.91, 1.85, 8.85], [0.05, 5.93, 9.27], [2.56, 1.15, 9.27], [4.03, 9.26, 9.71], [1.52, 4.48, 9.71], [0.01, 3.15, 10.23], [2.52, 7.93, 10.23], [0.72, 7.11, 10.56], [3.23, 2.33, 10.56], [1.82, 0.2, 11.05], [4.33, 4.98, 11.05], [2.53, 4.12, 11.43], [0.02, 8.9, 11.43], [3.49, 7.52, 11.95], [0.98, 2.74, 11.95], [2.51, 1.38, 12.3], [5.02, 6.16, 12.3], [4.2, 0.67, 12.68], [1.69, 5.44, 12.68], [0.82, 7.9, 13.12], [3.33, 3.12, 13.12], [2.51, 7.19, 13.49], [0.0, 2.41, 13.49], [1.54, 1.05, 13.87], [4.05, 5.82, 13.87], [2.51, 4.51, 14.35], [5.02, 9.28, 14.35], [3.23, 8.41, 14.72], [0.72, 3.63, 14.72], [4.3, 1.48, 15.22], [1.79, 6.25, 15.22], [0.0, 5.38, 15.59], [2.51, 0.6, 15.59], [0.97, 8.84, 16.07], [3.48, 4.06, 16.07], [5.02, 2.7, 16.44], [2.51, 7.48, 16.44], [1.69, 1.98, 16.82], [4.2, 6.76, 16.82], [3.33, 9.22, 17.26], [0.82, 4.44, 17.26], [0.0, 8.5, 17.64], [2.51, 3.73, 17.64], [4.05, 2.36, 18.01], [1.54, 7.14, 18.01], [5.02, 5.82, 18.49], [2.51, 1.05, 18.49], [0.72, 0.17, 18.86], [3.23, 4.95, 18.86], [1.79, 2.79, 19.36], [4.3, 7.57, 19.36], [2.51, 6.7, 19.73], [0.0, 1.92, 19.73], [3.48, 0.6, 20.21], [0.97, 5.38, 20.21], [2.51, 4.02, 20.58], [5.02, 8.79, 20.58], [4.2, 3.3, 20.96], [1.69, 8.08, 20.96], [0.82, 0.98, 21.4], [3.33, 5.76, 21.4], [2.5, 0.26, 21.75], [0.0, 5.05, 21.8], [1.55, 3.69, 22.16], [4.05, 8.46, 22.15], [2.5, 7.14, 22.62], [5.01, 2.38, 22.64], [3.2, 1.49, 23.0], [0.73, 6.24, 23.03], [4.27, 4.11, 23.51], [1.76, 8.86, 23.46], [-0.0, 7.98, 23.89], [2.49, 3.23, 23.91], [0.92, 1.94, 24.39], [3.48, 6.72, 24.36], [5.01, 5.27, 24.81], [2.49, 0.53, 24.64], [1.66, 4.58, 25.26], [4.12, 9.33, 25.13], [3.3, 2.2, 25.62], [0.81, 6.97, 25.6], [5.01, 1.5, 25.99], [2.59, 6.35, 25.89], [3.94, 4.91, 26.22], [1.45, 0.12, 26.11], [4.95, 8.34, 26.81], [2.52, 3.59, 26.81], [0.87, 2.56, 27.26], [3.25, 7.21, 27.35], [4.9, 7.84, 50.72], [4.35, 0.43, 50.61], [2.13, 7.93, 50.6], [0.56, 5.79, 50.2], [2.2, 6.38, 49.44], [4.84, 1.64, 49.36], [3.94, 7.45, 48.83], [2.57, 9.31, 48.76], [2.83, 4.8, 48.64], [0.66, 2.98, 48.45], [3.25, 1.86, 48.38], [0.48, 0.19, 48.22], [4.94, 5.12, 48.17], [1.43, 7.15, 47.86], [4.89, 8.08, 47.2], [2.33, 3.3, 47.46], [3.33, 9.07, 46.66], [4.72, 1.53, 46.46], [4.35, 6.39, 46.31], [1.37, 4.62, 46.21], [3.85, 3.61, 46.2], [1.82, 1.84, 46.02], [2.22, 6.7, 45.81], [0.8, 8.71, 45.62], [2.34, 0.16, 45.06], [4.84, 4.94, 45.06], [3.92, 1.14, 44.45], [2.46, 3.13, 44.27], [2.86, 8.06, 44.09], [0.76, 6.3, 43.91], [3.27, 5.26, 43.92], [0.35, 3.5, 43.76], [4.97, 8.43, 43.57], [1.41, 0.87, 43.39], [4.85, 1.85, 42.78], [2.34, 6.62, 42.78], [3.27, 2.83, 42.17], [4.72, 4.82, 41.99], [4.32, 0.19, 41.81], [1.4, 7.98, 41.63], [3.91, 6.95, 41.64], [1.81, 5.19, 41.48], [2.21, 0.56, 41.29], [0.76, 2.55, 41.12], [2.34, 3.53, 40.5], [4.84, 8.31, 40.5], [3.92, 4.51, 39.89], [2.46, 6.51, 39.72], [2.86, 1.87, 39.53], [0.76, 0.12, 39.35], [3.27, 8.63, 39.37], [0.35, 6.88, 39.2], [4.97, 2.25, 39.01], [1.41, 4.24, 38.84], [4.85, 5.22, 38.22], [2.34, 0.44, 38.22], [3.27, 6.2, 37.61], [4.72, 8.19, 37.44], [4.32, 3.56, 37.25], [1.4, 1.8, 37.08], [3.91, 0.77, 37.09], [1.81, 8.56, 36.92], [2.21, 3.93, 36.73], [0.76, 5.93, 36.56], [2.34, 6.9, 35.94], [4.84, 2.13, 35.94], [3.92, 7.88, 35.33], [2.46, 0.32, 35.16], [2.86, 5.24, 34.97], [0.76, 3.49, 34.8], [3.27, 2.45, 34.81], [0.35, 0.69, 34.64], [4.97, 5.62, 34.45], [1.41, 7.61, 34.28], [4.84, 8.57, 33.68], [2.34, 3.85, 33.64], [3.29, 0.05, 33.04], [4.71, 2.03, 32.89], [4.3, 6.92, 32.7], [1.36, 5.19, 32.55], [3.91, 4.1, 32.48], [1.8, 2.4, 32.36], [2.2, 7.26, 32.19], [0.8, 9.26, 32.08], [2.33, 0.74, 31.48], [4.84, 5.49, 31.23], [3.88, 1.66, 30.74], [2.5, 3.67, 30.57], [2.85, 8.65, 30.26], [0.78, 6.91, 30.42], [3.16, 5.81, 30.28], [0.39, 4.07, 30.03], [4.98, 9.02, 30.04], [1.26, 1.37, 29.86], [4.91, 2.55, 29.07], [2.31, 7.1, 29.17], [3.16, 2.99, 28.5], [4.41, 0.53, 27.78], [1.12, 8.31, 28.33], [2.29, 0.75, 28.06]], "largest_force_eV_per_A": 0.071}, "notes_on_the_results": {"warnings": ["YFeO₃'s bare levels, and so the dipole, are those of its partly filled plane, and may be far from a real surface's. So may the line-up, where the crystals hardly bond."]}, "run_times": ["structure search with the learned potential PET-MAD and D3 (200 atoms): 733 s on 16 vCPUs (AMD EPYC).", "r²SCAN+rVV10 potentials and edges of a bulk crystal in our DFT code, 2 runs (20 atoms): 20 to 50 s each on 16 vCPUs (Intel Xeon).", "HSE06 band edges of a bulk crystal in our DFT code (20 atoms): 26 s on 60 vCPUs (Intel Xeon).", "HSE06 band edges of a bulk crystal in our DFT code (20 atoms): 21 s on 16 vCPUs (AMD EPYC).", "r²SCAN+rVV10 relaxation of a slab in our DFT code, 5 runs (100 to 200 atoms): 289 to 3,877 s each on 16 vCPUs (AMD EPYC, Intel Xeon).", "r²SCAN+rVV10 single point of a slab in our DFT code, 5 runs (100 to 200 atoms): 105 to 418 s each on 16 vCPUs (AMD EPYC)."]}